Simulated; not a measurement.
{"formula": "CmBrCl2", "space_group": "Pm", "property": "effective masses", "method": {"name": "r²SCAN+rVV10 without spin–orbit coupling or phonons, as the bare bands' conductivity masses, averaged over each edge's carriers at 300 K", "program": "The DFT code and BoltzTraP2 26.3.1"}, "notes": ["A carrier's mass is the harmonic mean over directions.", "The distance to the next band is the least at one k-point, among the states within 0.1 eV of the edge.", "The masses are averaged over magnetic domains.", "The moments are held in their order, which a real crystal may have lost at 300 K. Another order, even of nearly the same energy, can halve or double a heavy mass.", "Values are capped at 50 mₑ. A heavier mass is only rough, and the interpolation's noise can make it far too light.", "In reality an actinide's 5f bands are much changed by spin–orbit coupling and by correlation, which are left out, so the figures for any edge that is made of them are only a rough guide.", "The remaining notes are on the crystal's structure and ground state.", "Nearly all the compounds of Cm from which the hull is built are copies of like elements' compounds, so a missing competing phase is likelier than usual.", "The gap of a halide in r²SCAN+rVV10 is typically 25 to 35% too narrow, by our tests.", "With spin–orbit coupling a gap in r²SCAN+rVV10 is usually too narrow, so it needn't be nearer the real one than the gap without.", "r²SCAN+rVV10 can choose the wrong magnetic order, or give one to a crystal that really has none."], "caution": "Some of these results are doubtful; see the notes after them.", "values": {"electron_mass_mₑ": "over 50", "electron_masses_by_direction_mₑ": {"along b": "over 50", "at 15° from c": "over 50", "at 15° from the normal to the bc plane": "over 50"}, "electron_density_of_states_mass_mₑ": 28, "effective_density_of_conduction_states_at_300_K_per_cm3": 3.7e+21, "distance_to_the_next_conduction_band_of_its_spin_eV": 0.0, "hole_mass_mₑ": 4.5, "hole_masses_by_direction_mₑ": {"along b": 3.0, "at 9° from the normal to the ab plane": 5.1, "at 9° from a": 7.7}, "hole_density_of_states_mass_mₑ": 5.3, "effective_density_of_valence_states_at_300_K_per_cm3": 3e+20, "distance_to_the_next_valence_band_of_its_spin_eV": 0.01}, "structure": {"cell": {"a": 7.43, "b": 4.221, "c": 7.545, "beta": 118.51}, "sites": [["Cm", "1a", 0, 0, 0], ["Cm", "1b", 0.3299, 0.5, 0.6658], ["Br", "1a", 0.0256, 0, 0.4136], ["Br", "1a", 0.582, 0, 0.6098], ["Cl", "1a", 0.3634, 0, 0.937], ["Cl", "1b", 0.2637, 0.5, 0.2379], ["Cl", "1b", 0.7431, 0.5, 0.0146], ["Cl", "1b", 0.982, 0.5, 0.7386]], "relaxed_in": "r²SCAN+rVV10", "starting_structure": "a guess, made by putting other elements into another crystal's structure, with its cell estimated from like compounds, by learned potentials and a fit to DFT's volumes"}, "ground_state": {"method": "r²SCAN+rVV10", "program": "dft", "energy_above_hull_meV_per_atom": 7, "magnetic_order": "antiferromagnetic"}, "notes_on_the_results": {"notes": ["Electrons: 57 mₑ along b, 96 at 15° from c and 160 at 15° from the normal to the bc plane, with a harmonic mean of 88. Their density-of-states mass, with all bands and valleys, is 27.8 mₑ. At the edge's own wavevector, the next band of its spin lies 0.02 eV higher. Among the states within 0.1 eV of the edge, that vertical distance falls to zero.", "HSE06 puts a band edge in another valley, so the masses may differ from these.", "The magnetic cell is twice as large as the crystal's primitive cell. That folds the bands, so the next band can be the same one, brought from another wavevector.", "The remaining notes are on the crystal's structure and ground state.", "Another structure of this formula, one built by analogy with a form of NdBrCl₂, in space group P2_1/m, lies 6 meV per atom below the crystal."], "on_the_method": {"known_error": "We have no test on magnets or on bands as narrow as its electrons' and holes', whose masses depend strongly on the functional, and whose real carriers often hop as small polarons."}}, "run_times": {"this_property": ["r²SCAN+rVV10 single point with band energies, 5 runs (16 atoms, 96 k-points, spin-polarised): from 3.0 min (bands at 74 k-points) to 6.5 min (bands at 320 k-points) on 16 vCPUs (Intel Xeon), summing to 25 min.", "BoltzTraP2, band interpolation and Boltzmann transport (16 atoms, 44 bands, 594 irreducible k-points): 14 s on 4 vCPUs (AMD EPYC).", "Together these used 6.8 vCPU-hours."]}}